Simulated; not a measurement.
{"material": "Fm-3m CaSe(100) on R-3c GaBO₃(10-11)", "family": "junctions of semiconductors and insulators", "design": {"substrate": "GaBO3", "film": "CaSe", "fit": 1}, "method": "One abrupt interface between two stoichiometric slabs in vacuum, at 0 K, with the film strained to the substrate. Indices are on the axes of each space group's standard setting. Each crystal was relaxed beforehand in r²SCAN+rVV10 in VASP. The learned potential PET-MAD ranked its faces and endings, and with D3 chose the arrangement, and but for magnetic metals and some other magnets set the film's thinning and inner displacements and each slab's far face, which DFT holds as they are. r²SCAN+rVV10 in our DFT code (PAW, 480 eV, dipole correction) relaxed up to 6 Å on each side of the interface, and the same atoms of each slab alone, for up to three pairs of endings. The values are those of the pair with the highest work of separation less the cost of its two cuts, which is the potential's less what the bare slabs gain in DFT. Band edges are those of the unstrained bulk crystals in HSE06, plus any spin–orbit shift from r²SCAN in VASP, lined up by the atoms' potentials in each slab's middle, and followed to the interface along any field there.", "check_against_measurements": {"summary": "The valence offsets were compared with published measurements on 103 pairs, whatever face was measured, and the conduction offsets on 40, many of them derived from measured gaps. They were 0.91 and 0.93 eV off (root mean square). Half of the valence offsets were within 0.38 eV, but 19 missed by over 1 eV, and the worst by 3.9 eV. Sorted afterwards, those with a face that is said to be made neutral by a partly filled plane, or with a warning of a field, did no better than predicting no change, and those with a gap of over 6 eV were about 1.2 eV off. The work and the dipole are unchecked. About a fifth of the library was added after this comparison: most of its magnets, ordered alloys and semimetals, every crystal of over 24 atoms, and those with Pr, Nd or a noble gas.", "properties": {"valence offset": {"bar": "missed, with a mean error in a change of 0.92 eV, against a bar of 0.35 and 1.76 for predicting no change", "least_change_taken_as_resolved": "0.95 eV"}, "conduction offset": {"bar": "missed, with a mean error in a change of 0.70 eV, against a bar of 0.35 and 1.42 for predicting no change", "least_change_taken_as_resolved": "0.95 eV"}}}, "known_limit": "Our DFT code often warns that a k-mesh, which is shifted off Γ, lacks the crystal's symmetry. For 107 bulk crystals with that warning, the HSE06 gaps were within 0.1 eV of VASP's. Its effect on the slabs is untested.", "warnings": ["Nothing tests how far the two crystals would react in time, or whether this interface could be grown. Other faces, endings or oxygen contents can give very different values."], "caution": "Some of these results are doubtful; see the notes after them.", "substrate": {"formula": "GaBO3", "space_group": "R-3c", "lattice_lengths_A": [4.572, 4.572, 14.143], "face": "(10-11)", "cells_in_the_ending": 2, "outer_planes_before_relaxing": "GaO₂, B₂O₂ at 1.1 Å, Ga₂O₂ at 2.0 Å, O₂ at 2.3 Å", "on_the_relaxed_bare_face": "each element's outermost atom lies at a depth of 0.0 Å for O, 0.5 Å for Ga and 1.0 Å for B", "hse06_gap_eV": 6.31, "r2scan_rvv10_gap_without_spin_orbit_coupling_eV": 5.06, "spin_orbit_coupling_included": true, "bare_ionisation_energy_eV": 9.0, "bare_electron_affinity_eV": 2.69}, "film": {"formula": "CaSe", "space_group": "Fm-3m", "lattice_lengths_A": [5.92, 5.92, 5.92], "face": "(100)", "cells_in_the_ending": 1, "outer_planes_before_relaxing": "CaSe, CaSe at 3.0 Å", "on_the_relaxed_bare_face": "each element's outermost atom lies at a depth of 0.0 Å for Se and 0.1 Å for Ca", "note": "The lattice lengths are the unstrained crystal's, and the bare levels the strained film's.", "hse06_gap_eV": 2.85, "r2scan_rvv10_gap_without_spin_orbit_coupling_eV": 2.46, "spin_orbit_coupling_included": true, "bare_ionisation_energy_eV": 5.05, "bare_electron_affinity_eV": 2.21}, "fit": "5 cells of CaSe(100) on 4 of GaBO₃(10-11), with [031] along [1-210], in 89.5 Å² and 250 atoms; the film is strained by +4.6% and −2.3% in the plane and −0.2% along its normal", "values": {"valence_offset_eV": 3.27, "conduction_offset_eV": -0.19, "work_of_separation_J_per_m2": 0.72, "shortest_distance_across_A": 2.11, "interface_dipole_eV": -0.67, "alignment": "straddling (type I), with the lower conduction edge in CaSe and the higher valence edge in CaSe"}, "standard_errors": {}, "definitions": {"valence_offset_eV": "The film's valence edge less the substrate's.", "conduction_offset_eV": "The film's conduction edge less the substrate's.", "work_of_separation_J_per_m2": "The energy to part the interface into two relaxed slabs, with the film still strained.", "shortest_distance_across_A": "The shortest distance between an atom of the substrate and one of the film.", "interface_dipole_eV": "How far joining raises the film's levels against the substrate's, from where a common vacuum level puts them."}, "search": ["the learned potential PET-MAD, with D3's dispersion, relaxed 32 placings, and has a work of separation of 0.80 J/m² for this one", "GaBO₃(10-11) is made neutral by a partly filled outer plane, and ends, before relaxing and in 2 cells of its face, in GaO₂, B₂O₂ at 1.1 Å, Ga₂O₂ at 2.0 Å, O₂ at 2.3 Å", "CaSe ends, before relaxing and in one cell of its face, in CaSe, CaSe at 3.0 Å"], "other_endings": [], "bonding": "shortest distance across 2.11 Å (Ca–O, the film's atom first); contacts within 1.17 times their covalent radii and 0.7 Å of both atoms' shortest: Ca–O 5.6 per nm² at 2.11–2.51 Å, Se–Ga 2.2 per nm² at 2.32–2.34 Å", "structure": {"cell_A": [[9.143, 0.0, 0.0], [0.0, 9.791, 0.0], [0.0, 0.0, 51.2]], "symbols": "O O Ga B O B O O O Ga Ga O O B O B O O O Ga Ga O O B O B O O O Ga Ga O O B O B O O O Ga Ga O O B O B O O O Ga Ga O O B O B O O O Ga Ga O O B O B O O O Ga Ga O O B O B O O O Ga Ga O O B O B O Ga O O O O Ga B O B O O O Ga Ga O O B O B O O O Ga Ga O O B O B O O O Ga Ga O O B O B O O O Ga Ga O O B O B O O O Ga Ga O O B O B O O O Ga Ga O O B O B O O O Ga Ga O O B O B O O O Ga Ga O O B O B O Ga O O Ca Se Ca Se Ca Se Ca Se Ca Se Ca Se Ca Se Ca Se Ca Se Ca Se Ca Se Ca Se Ca Se Ca Se Ca Se Ca Se Ca Se Ca Se Ca Se Ca Se Ca Se Ca Se Ca Se Ca Se Ca Se Ca Se Ca Se Ca Se Ca Se Ca Se Ca Se Ca Se Ca Se Ca Se Ca Se", "substrate_atoms": 180, "positions_from_the_learned_potential_A": [[2.99, 3.42, 6.81], [0.84, 0.98, 7.23], [4.53, 2.6, 7.33], [2.36, 4.02, 7.86], [0.97, 4.11, 7.84], [4.61, 0.03, 7.94], [3.33, 9.54, 7.67], [3.75, 1.95, 8.94], [1.5, 6.59, 8.71], [4.61, 5.53, 9.05], [2.28, 0.59, 8.94], [3.03, 4.42, 9.01], [0.72, 9.32, 9.06], [4.55, 2.18, 10.01], [1.34, 2.19, 9.89], [2.2, 7.0, 9.78], [3.59, 7.07, 9.76], [0.69, 4.74, 10.68], [2.99, 9.69, 10.65], [2.29, 3.62, 10.86], [4.56, 8.49, 10.76], [3.89, 2.5, 11.15], [1.57, 7.35, 11.0], [4.58, 5.1, 11.82], [3.2, 5.13, 11.76], [2.29, 0.21, 11.8], [0.91, 0.22, 11.77], [1.6, 2.86, 12.56], [3.88, 7.76, 12.56], [2.29, 6.59, 12.76], [4.57, 1.69, 12.76], [0.69, 5.42, 12.96], [2.97, 0.52, 12.96], [2.29, 3.18, 13.71], [3.66, 3.18, 13.71], [4.57, 8.08, 13.71], [1.38, 8.08, 13.71], [2.97, 5.84, 14.47], [0.69, 0.95, 14.47], [4.57, 4.68, 14.67], [2.29, 9.57, 14.67], [1.6, 3.51, 14.86], [3.88, 8.4, 14.86], [2.29, 6.17, 15.62], [0.91, 6.17, 15.62], [4.57, 1.27, 15.62], [3.19, 1.27, 15.62], [3.88, 3.93, 16.38], [1.6, 8.83, 16.38], [4.57, 7.66, 16.57], [2.29, 2.76, 16.57], [2.97, 6.49, 16.77], [0.69, 1.59, 16.77], [4.57, 4.25, 17.53], [1.38, 4.25, 17.53], [2.29, 9.15, 17.53], [3.66, 9.15, 17.53], [0.69, 6.91, 18.28], [2.97, 2.02, 18.28], [2.29, 5.74, 18.48], [4.57, 0.85, 18.48], [3.88, 4.57, 18.67], [1.6, 9.47, 18.67], [4.56, 7.24, 19.41], [3.19, 7.21, 19.45], [2.29, 2.35, 19.41], [0.92, 2.32, 19.47], [1.64, 4.92, 20.12], [3.86, 0.08, 20.27], [2.29, 8.72, 20.49], [4.6, 3.82, 20.35], [0.65, 7.62, 20.55], [2.99, 2.69, 20.54], [2.34, 5.29, 21.24], [3.71, 5.23, 21.35], [4.48, 0.44, 21.48], [1.3, 0.38, 21.47], [2.89, 7.78, 22.16], [0.76, 3.13, 22.21], [4.55, 6.86, 22.19], [2.3, 1.89, 22.12], [1.61, 5.72, 22.28], [3.77, 0.83, 22.56], [2.09, 6.94, 23.06], [0.89, 7.49, 23.53], [4.61, 3.13, 23.31], [3.22, 3.21, 23.35], [2.5, 4.58, 24.4], [3.07, 6.31, 24.03], [0.66, 4.26, 24.35], [7.56, 3.42, 6.81], [5.41, 0.98, 7.23], [9.11, 2.6, 7.33], [6.93, 4.02, 7.86], [5.54, 4.11, 7.84], [0.04, 0.03, 7.94], [7.9, 9.54, 7.67], [8.32, 1.95, 8.94], [6.07, 6.59, 8.71], [0.04, 5.53, 9.05], [6.85, 0.59, 8.94], [7.6, 4.42, 9.01], [5.29, 9.32, 9.06], [9.12, 2.18, 10.01], [5.92, 2.19, 9.89], [6.77, 7.0, 9.78], [8.17, 7.07, 9.76], [5.26, 4.74, 10.68], [7.56, 9.69, 10.65], [6.86, 3.62, 10.86], [9.14, 8.49, 10.76], [8.46, 2.5, 11.15], [6.15, 7.35, 11.0], [0.0, 5.1, 11.82], [7.77, 5.13, 11.76], [6.86, 0.21, 11.8], [5.49, 0.22, 11.77], [6.17, 2.86, 12.56], [8.45, 7.76, 12.56], [6.86, 6.59, 12.76], [9.14, 1.69, 12.76], [5.26, 5.42, 12.96], [7.55, 0.52, 12.96], [6.86, 3.18, 13.71], [8.24, 3.18, 13.71], [9.14, 8.08, 13.71], [5.95, 8.08, 13.71], [7.55, 5.84, 14.47], [5.26, 0.95, 14.47], [9.14, 4.68, 14.67], [6.86, 9.57, 14.67], [6.17, 3.51, 14.86], [8.45, 8.4, 14.86], [6.86, 6.17, 15.62], [5.48, 6.17, 15.62], [9.14, 1.27, 15.62], [7.77, 1.27, 15.62], [8.45, 3.93, 16.38], [6.17, 8.83, 16.38], [9.14, 7.66, 16.57], [6.86, 2.76, 16.57], [7.55, 6.49, 16.77], [5.26, 1.59, 16.77], [9.14, 4.25, 17.53], [5.95, 4.25, 17.53], [6.86, 9.15, 17.53], [8.24, 9.15, 17.53], [5.26, 6.91, 18.28], [7.55, 2.02, 18.28], [6.86, 5.74, 18.48], [9.14, 0.85, 18.48], [8.45, 4.57, 18.67], [6.17, 9.47, 18.67], [9.12, 7.27, 19.39], [7.75, 7.23, 19.46], [6.87, 2.37, 19.4], [5.5, 2.32, 19.46], [6.19, 5.0, 20.23], [8.41, 0.13, 20.24], [6.82, 8.77, 20.42], [0.03, 3.86, 20.37], [5.26, 7.56, 20.56], [7.56, 2.76, 20.54], [6.85, 5.29, 21.38], [8.23, 5.34, 21.45], [9.06, 0.47, 21.43], [5.88, 0.4, 21.49], [7.37, 7.99, 22.17], [5.3, 2.98, 22.14], [8.97, 7.03, 22.15], [6.93, 1.93, 22.14], [6.13, 5.53, 22.54], [8.4, 0.92, 22.51], [6.68, 8.26, 23.42], [5.34, 7.88, 23.5], [0.07, 3.59, 23.32], [7.83, 3.41, 23.37], [6.67, 4.67, 24.12], [7.3, 8.76, 24.45], [5.3, 3.43, 24.45], [3.95, 7.07, 44.27], [3.04, 4.13, 44.39], [3.04, 4.13, 41.43], [3.95, 7.07, 41.39], [3.95, 7.07, 38.46], [3.04, 4.13, 38.46], [3.04, 4.13, 35.51], [3.95, 7.07, 35.51], [3.95, 7.07, 32.56], [3.04, 4.13, 32.56], [3.03, 4.21, 29.62], [3.99, 7.03, 29.64], [4.14, 7.68, 25.49], [2.99, 4.06, 26.67], [5.78, 3.15, 44.27], [4.87, 0.21, 44.39], [4.87, 0.22, 41.43], [5.78, 3.15, 41.39], [5.78, 3.15, 38.46], [4.87, 0.22, 38.46], [4.87, 0.22, 35.51], [5.78, 3.15, 35.51], [5.78, 3.15, 32.56], [4.87, 0.22, 32.56], [4.87, 0.12, 29.57], [5.76, 3.2, 29.63], [5.75, 2.97, 26.7], [4.87, 0.32, 26.72], [0.3, 5.11, 44.27], [8.53, 2.17, 44.39], [8.53, 2.18, 41.43], [0.29, 5.11, 41.39], [0.29, 5.11, 38.46], [8.52, 2.17, 38.46], [8.52, 2.17, 35.51], [0.29, 5.11, 35.51], [0.29, 5.11, 32.56], [8.52, 2.17, 32.56], [8.51, 2.15, 29.58], [0.25, 5.12, 29.59], [0.3, 5.12, 26.61], [8.56, 2.22, 26.74], [2.13, 1.19, 44.27], [1.21, 8.05, 44.39], [1.21, 8.05, 41.43], [2.12, 1.19, 41.39], [2.12, 1.19, 38.46], [1.21, 8.05, 38.46], [1.21, 8.05, 35.51], [2.12, 1.19, 35.51], [2.12, 1.19, 32.56], [1.21, 8.05, 32.56], [1.25, 8.03, 29.54], [2.14, 1.24, 29.68], [2.1, 1.09, 26.8], [1.35, 8.07, 26.71], [7.61, 9.03, 44.27], [6.7, 6.09, 44.39], [6.7, 6.09, 41.43], [7.61, 9.03, 41.39], [7.61, 9.03, 38.46], [6.69, 6.09, 38.46], [6.69, 6.09, 35.51], [7.61, 9.03, 35.51], [7.61, 9.03, 32.56], [6.69, 6.09, 32.56], [6.66, 6.1, 29.64], [7.61, 8.96, 29.59], [7.8, 9.21, 26.42], [6.68, 5.86, 26.15]], "relaxed_positions_A": [[2.99, 3.42, 6.81], [0.84, 0.98, 7.23], [4.53, 2.6, 7.33], [2.36, 4.02, 7.86], [0.97, 4.11, 7.84], [4.61, 0.03, 7.94], [3.33, 9.54, 7.67], [3.75, 1.95, 8.94], [1.5, 6.59, 8.71], [4.61, 5.53, 9.05], [2.28, 0.59, 8.94], [3.03, 4.42, 9.01], [0.72, 9.32, 9.06], [4.55, 2.18, 10.01], [1.34, 2.19, 9.89], [2.2, 7.0, 9.78], [3.59, 7.07, 9.76], [0.69, 4.74, 10.68], [2.99, 9.69, 10.65], [2.29, 3.62, 10.86], [4.56, 8.49, 10.76], [3.89, 2.5, 11.15], [1.57, 7.35, 11.0], [4.58, 5.1, 11.82], [3.2, 5.13, 11.76], [2.29, 0.21, 11.8], [0.91, 0.22, 11.77], [1.6, 2.86, 12.56], [3.88, 7.76, 12.56], [2.29, 6.59, 12.76], [4.57, 1.69, 12.76], [0.69, 5.42, 12.96], [2.97, 0.52, 12.96], [2.29, 3.18, 13.71], [3.66, 3.18, 13.71], [4.57, 8.08, 13.71], [1.38, 8.08, 13.71], [2.97, 5.84, 14.47], [0.69, 0.95, 14.47], [4.57, 4.68, 14.67], [2.29, 9.57, 14.67], [1.6, 3.51, 14.86], [3.88, 8.4, 14.86], [2.29, 6.17, 15.62], [0.91, 6.17, 15.62], [4.57, 1.27, 15.62], [3.19, 1.27, 15.62], [3.88, 3.93, 16.38], [1.6, 8.83, 16.38], [4.57, 7.66, 16.57], [2.29, 2.76, 16.57], [2.97, 6.49, 16.77], [0.69, 1.59, 16.77], [4.57, 4.25, 17.53], [1.38, 4.25, 17.53], [2.29, 9.15, 17.53], [3.66, 9.15, 17.53], [0.69, 6.91, 18.28], [2.97, 2.02, 18.28], [2.29, 5.74, 18.48], [4.57, 0.85, 18.48], [3.88, 4.57, 18.67], [1.6, 9.47, 18.67], [4.56, 7.23, 19.42], [3.18, 7.22, 19.44], [2.28, 2.35, 19.41], [0.91, 2.33, 19.46], [1.63, 4.93, 20.11], [3.87, 0.09, 20.24], [2.3, 8.72, 20.51], [4.6, 3.82, 20.37], [0.65, 7.64, 20.54], [2.99, 2.7, 20.53], [2.33, 5.3, 21.23], [3.7, 5.25, 21.33], [4.49, 0.45, 21.45], [1.32, 0.4, 21.44], [2.92, 7.8, 22.13], [0.75, 3.14, 22.17], [4.56, 6.85, 22.24], [2.3, 1.91, 22.12], [1.59, 5.77, 22.25], [3.78, 0.84, 22.52], [2.11, 6.96, 23.04], [0.92, 7.54, 23.51], [4.61, 3.14, 23.29], [3.22, 3.23, 23.31], [2.51, 4.59, 24.43], [3.11, 6.3, 23.97], [0.66, 4.28, 24.32], [7.56, 3.42, 6.81], [5.41, 0.98, 7.23], [9.11, 2.6, 7.33], [6.93, 4.02, 7.86], [5.54, 4.11, 7.84], [0.04, 0.03, 7.94], [7.9, 9.54, 7.67], [8.32, 1.95, 8.94], [6.07, 6.59, 8.71], [0.04, 5.53, 9.05], [6.85, 0.59, 8.94], [7.6, 4.42, 9.01], [5.29, 9.32, 9.06], [9.12, 2.18, 10.01], [5.92, 2.19, 9.89], [6.77, 7.0, 9.78], [8.17, 7.07, 9.76], [5.26, 4.74, 10.68], [7.56, 9.69, 10.65], [6.86, 3.62, 10.86], [9.14, 8.49, 10.76], [8.46, 2.5, 11.15], [6.15, 7.35, 11.0], [0.0, 5.1, 11.82], [7.77, 5.13, 11.76], [6.86, 0.21, 11.8], [5.49, 0.22, 11.77], [6.17, 2.86, 12.56], [8.45, 7.76, 12.56], [6.86, 6.59, 12.76], [9.14, 1.69, 12.76], [5.26, 5.42, 12.96], [7.55, 0.52, 12.96], [6.86, 3.18, 13.71], [8.24, 3.18, 13.71], [9.14, 8.08, 13.71], [5.95, 8.08, 13.71], [7.55, 5.84, 14.47], [5.26, 0.95, 14.47], [9.14, 4.68, 14.67], [6.86, 9.57, 14.67], [6.17, 3.51, 14.86], [8.45, 8.4, 14.86], [6.86, 6.17, 15.62], [5.48, 6.17, 15.62], [9.14, 1.27, 15.62], [7.77, 1.27, 15.62], [8.45, 3.93, 16.38], [6.17, 8.83, 16.38], [9.14, 7.66, 16.57], [6.86, 2.76, 16.57], [7.55, 6.49, 16.77], [5.26, 1.59, 16.77], [9.14, 4.25, 17.53], [5.95, 4.25, 17.53], [6.86, 9.15, 17.53], [8.24, 9.15, 17.53], [5.26, 6.91, 18.28], [7.55, 2.02, 18.28], [6.86, 5.74, 18.48], [9.14, 0.85, 18.48], [8.45, 4.57, 18.67], [6.17, 9.47, 18.67], [9.12, 7.27, 19.4], [7.75, 7.24, 19.44], [6.87, 2.37, 19.41], [5.49, 2.33, 19.44], [6.18, 5.01, 20.21], [8.41, 0.13, 20.22], [6.82, 8.77, 20.44], [0.03, 3.86, 20.39], [5.25, 7.56, 20.57], [7.56, 2.76, 20.54], [6.85, 5.3, 21.37], [8.23, 5.35, 21.42], [9.07, 0.48, 21.41], [5.89, 0.41, 21.47], [7.37, 7.98, 22.16], [5.3, 2.98, 22.1], [8.98, 7.03, 22.17], [6.94, 1.94, 22.16], [6.12, 5.52, 22.53], [8.41, 0.93, 22.49], [6.69, 8.28, 23.44], [5.36, 7.88, 23.53], [0.06, 3.6, 23.3], [7.82, 3.41, 23.33], [6.67, 4.67, 24.13], [7.35, 8.81, 24.42], [5.31, 3.41, 24.42], [3.95, 7.03, 44.26], [3.04, 4.1, 44.37], [3.04, 4.1, 41.42], [3.95, 7.03, 41.38], [3.95, 7.04, 38.45], [3.04, 4.1, 38.45], [3.04, 4.1, 35.49], [3.95, 7.04, 35.49], [3.95, 7.04, 32.54], [3.04, 4.1, 32.54], [3.03, 4.18, 29.65], [3.99, 7.01, 29.58], [4.11, 7.58, 25.62], [3.0, 4.04, 26.65], [5.78, 3.12, 44.26], [4.87, 0.18, 44.37], [4.87, 0.18, 41.42], [5.78, 3.12, 41.38], [5.78, 3.12, 38.45], [4.86, 0.18, 38.45], [4.86, 0.18, 35.49], [5.78, 3.12, 35.49], [5.78, 3.12, 32.54], [4.86, 0.18, 32.54], [4.86, 0.1, 29.57], [5.76, 3.16, 29.59], [5.75, 2.93, 26.7], [4.86, 0.28, 26.66], [0.3, 5.08, 44.26], [8.52, 2.14, 44.37], [8.52, 2.14, 41.42], [0.29, 5.07, 41.38], [0.29, 5.08, 38.45], [8.52, 2.14, 38.45], [8.52, 2.14, 35.49], [0.29, 5.08, 35.49], [0.29, 5.08, 32.54], [8.52, 2.14, 32.54], [8.5, 2.12, 29.59], [0.25, 5.08, 29.57], [0.29, 5.08, 26.66], [8.56, 2.2, 26.67], [2.12, 1.16, 44.26], [1.21, 8.01, 44.37], [1.21, 8.02, 41.42], [2.12, 1.16, 41.38], [2.12, 1.16, 38.45], [1.21, 8.01, 38.45], [1.21, 8.01, 35.49], [2.12, 1.16, 35.49], [2.12, 1.16, 32.54], [1.21, 8.01, 32.54], [1.25, 7.99, 29.56], [2.14, 1.21, 29.64], [2.08, 1.03, 26.81], [1.32, 7.99, 26.69], [7.61, 8.99, 44.26], [6.7, 6.05, 44.37], [6.7, 6.06, 41.42], [7.61, 8.99, 41.38], [7.61, 8.99, 38.45], [6.69, 6.06, 38.45], [6.69, 6.06, 35.49], [7.61, 8.99, 35.49], [7.61, 8.99, 32.54], [6.69, 6.06, 32.54], [6.67, 6.07, 29.68], [7.61, 8.94, 29.54], [7.77, 9.18, 26.45], [6.68, 5.86, 26.12]], "largest_force_eV_per_A": 0.049}, "notes_on_the_results": {"warnings": ["GaBO₃'s bare levels, and so the dipole, are those of its partly filled plane, and may be far from a real surface's. So may the line-up, where the crystals hardly bond.", "The joined cell has rearranged, moving an atom of O in GaBO₃ by 2.4 Å, and another search could end elsewhere.", "Alone, the slab of GaBO₃ has rearranged, moving an atom of O by 2.2 Å, much as in the joined cell. Its bare levels are that slab's, and the work is measured against it."]}, "run_times": ["structure search with the learned potential PET-MAD and D3 (250 atoms): 1,069 s on 16 vCPUs (AMD EPYC).", "r²SCAN+rVV10 potentials and edges of a bulk crystal in our DFT code, 2 runs (2 to 10 atoms): 4 to 9 s each on 16 vCPUs (AMD EPYC).", "HSE06 band edges of a bulk crystal in our DFT code, 2 runs (2 to 10 atoms): 5 to 15 s each on 16 vCPUs (AMD EPYC, Intel Xeon).", "r²SCAN+rVV10 relaxation of a slab in our DFT code, 3 runs (70 to 250 atoms): 43 to 1,375 s each on 16 vCPUs (AMD EPYC).", "r²SCAN+rVV10 single point of a slab in our DFT code, 3 runs (70 to 250 atoms): 41 to 230 s each on 16 vCPUs (AMD EPYC, Intel Xeon)."]}